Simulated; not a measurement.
{"series": "Wet etching by water, helped by NH₃, with 3 further water molecules: Ge–SiH₃, with H or OH on the centre", "what_changes": "the number of OH groups on the centre", "about": "These values are gathered from the members' own records, and the series may have further members that aren't given here. A pair of members is compared in the methods that have both. The methods disagree on it if two put it in opposite orders, each by more than any stated margin, and it's otherwise too close to tell if one is within that margin. Signs are counted likewise. A percentage is null where the mean size is within the margin. Agreement between methods doesn't show that they're right.", "quantities": [{"quantity": "the free-energy barrier at 25 °C, in kJ/mol, as the largest rise from the separate reactants, their complex or an intermediate", "methods_and_checks": ["Each cluster is a free molecule, whose name gives the bond that breaks after a dash, or as atoms 1 and 2 of its SMILES, and one step's rate isn't a film's etch rate. The functionals' values are def2-TZVPD single points by PySCF 2.15.1, in SMD water unless another continuum is named, on B3LYP-D4's structures, which a learned potential proposed, and with B3LYP-D4's vibrations. Any CCSD(T) is Psi4 1.11's DLPNO, with MP2's correction to the basis limit and ωB97M-V's solvation. The separate reactants are the cluster alone, and the etchant with its waters, each at 1 mol/L but for water, which is pure. Every method's barrier is along the path whose top is the lowest found by ωB97M-V, though it may start from a minimum beside that path, and every method's highest free energy is on that same path, which needn't be the lowest by the other methods. These calculations missed their check against measurements. ωB97M-V's barriers are 13 kJ/mol (17%) off on average for molecules in water, and order 49 of 53 clearly different pairs rightly, but its differences are about as far off as the measured ones are large. Against films' etch rates it's 27 kJ/mol (30%) off for Si, Ge and their compounds, and 44 (54%) too low for metals' oxides. It orders only 24 of 35 clear pairs of films rightly, and wrongly makes nitride faster than silica in dilute HF, and Ge slower than Si in H₂O₂.", "Water's own path also runs in such a bath, so a barrier above water's doesn't mean that this etchant slows the step."], "members": [{"member": "GeH₃–SiH₃", "note": "Direct. Its record lists a doubt.", "ωB97M-V": 150.2, "PBE0-D3(BJ)": 149.4, "r²SCAN-D4": 151.3, "LC-ωPBE-D3(BJ)": 161.4, "ωB97M-V in C-PCM": 156.6}, {"member": "GeH₂(OH)–SiH₃", "note": "Direct.", "ωB97M-V": 125.4, "PBE0-D3(BJ)": 122.4, "r²SCAN-D4": 123.0, "LC-ωPBE-D3(BJ)": 137.3, "ωB97M-V in C-PCM": 127.2}, {"member": "GeH(OH)₂–SiH₃", "note": "Associative.", "ωB97M-V": 119.6, "PBE0-D3(BJ)": 114.0, "r²SCAN-D4": 113.2, "LC-ωPBE-D3(BJ)": 131.9, "ωB97M-V in C-PCM": 119.1}, {"member": "Ge(OH)₃–SiH₃", "note": "Associative.", "ωB97M-V": 120.8, "PBE0-D3(BJ)": 114.8, "r²SCAN-D4": 112.9, "LC-ωPBE-D3(BJ)": 129.4, "ωB97M-V in C-PCM": 118.0}], "agreement": {"margin": 4.0, "all methods": {"on_each_member's_sign": {"agree": 4, "disagree": 0}, "on_each_pair's_order": {"agree": 5, "disagree": 0, "too_close_to_tell": 1}}, "PBE0-D3(BJ) against ωB97M-V": {"on_each_member's_sign": {"agree": 4, "disagree": 0}, "on_each_pair's_order": {"agree": 5, "disagree": 0, "too_close_to_tell": 1}, "mean_difference": -3.85, "mean_absolute_difference_as_percent_of_the_mean_size": 3.0, "mean_absolute_difference_in_changes_between_members_as_percent_of_their_mean_size": 18.9}, "r²SCAN-D4 against ωB97M-V": {"on_each_member's_sign": {"agree": 4, "disagree": 0}, "on_each_pair's_order": {"agree": 5, "disagree": 0, "too_close_to_tell": 1}, "mean_difference": -3.9, "mean_absolute_difference_as_percent_of_the_mean_size": 3.4, "mean_absolute_difference_in_changes_between_members_as_percent_of_their_mean_size": 32.2}, "LC-ωPBE-D3(BJ) against ωB97M-V": {"on_each_member's_sign": {"agree": 4, "disagree": 0}, "on_each_pair's_order": {"agree": 5, "disagree": 0, "too_close_to_tell": 1}, "mean_difference": 11.0, "mean_absolute_difference_as_percent_of_the_mean_size": 8.5, "mean_absolute_difference_in_changes_between_members_as_percent_of_their_mean_size": 12.2}, "ωB97M-V in C-PCM against ωB97M-V": {"on_each_member's_sign": {"agree": 4, "disagree": 0}, "on_each_pair's_order": {"agree": 5, "disagree": 0, "too_close_to_tell": 1}, "mean_difference": 1.23, "mean_absolute_difference_as_percent_of_the_mean_size": 2.2, "mean_absolute_difference_in_changes_between_members_as_percent_of_their_mean_size": 31.0}}}, {"quantity": "the path's highest free energy above the separate reactants at 25 °C, in kJ/mol", "methods_and_checks": ["Each cluster is a free molecule, whose name gives the bond that breaks after a dash, or as atoms 1 and 2 of its SMILES, and one step's rate isn't a film's etch rate. The functionals' values are def2-TZVPD single points by PySCF 2.15.1, in SMD water unless another continuum is named, on B3LYP-D4's structures, which a learned potential proposed, and with B3LYP-D4's vibrations. Any CCSD(T) is Psi4 1.11's DLPNO, with MP2's correction to the basis limit and ωB97M-V's solvation. The separate reactants are the cluster alone, and the etchant with its waters, each at 1 mol/L but for water, which is pure. Every method's barrier is along the path whose top is the lowest found by ωB97M-V, though it may start from a minimum beside that path, and every method's highest free energy is on that same path, which needn't be the lowest by the other methods. These calculations missed their check against measurements. ωB97M-V's barriers are 13 kJ/mol (17%) off on average for molecules in water, and order 49 of 53 clearly different pairs rightly, but its differences are about as far off as the measured ones are large. Against films' etch rates it's 27 kJ/mol (30%) off for Si, Ge and their compounds, and 44 (54%) too low for metals' oxides. It orders only 24 of 35 clear pairs of films rightly, and wrongly makes nitride faster than silica in dilute HF, and Ge slower than Si in H₂O₂.", "Water's own path also runs in such a bath, so a barrier above water's doesn't mean that this etchant slows the step."], "members": [{"member": "GeH₃–SiH₃", "ωB97M-V": 150.2, "PBE0-D3(BJ)": 149.4, "r²SCAN-D4": 151.3, "LC-ωPBE-D3(BJ)": 161.4, "ωB97M-V in C-PCM": 156.6}, {"member": "GeH₂(OH)–SiH₃", "ωB97M-V": 125.4, "PBE0-D3(BJ)": 122.4, "r²SCAN-D4": 123.0, "LC-ωPBE-D3(BJ)": 137.3, "ωB97M-V in C-PCM": 127.2}, {"member": "GeH(OH)₂–SiH₃", "ωB97M-V": 119.6, "PBE0-D3(BJ)": 114.0, "r²SCAN-D4": 113.2, "LC-ωPBE-D3(BJ)": 131.9, "ωB97M-V in C-PCM": 119.1}, {"member": "Ge(OH)₃–SiH₃", "ωB97M-V": 120.8, "PBE0-D3(BJ)": 114.8, "r²SCAN-D4": 112.9, "LC-ωPBE-D3(BJ)": 129.4, "ωB97M-V in C-PCM": 118.0}], "agreement": {"margin": 4.0, "all methods": {"on_each_member's_sign": {"agree": 4, "disagree": 0}, "on_each_pair's_order": {"agree": 5, "disagree": 0, "too_close_to_tell": 1}}, "PBE0-D3(BJ) against ωB97M-V": {"on_each_member's_sign": {"agree": 4, "disagree": 0}, "on_each_pair's_order": {"agree": 5, "disagree": 0, "too_close_to_tell": 1}, "mean_difference": -3.85, "mean_absolute_difference_as_percent_of_the_mean_size": 3.0, "mean_absolute_difference_in_changes_between_members_as_percent_of_their_mean_size": 18.9}, "r²SCAN-D4 against ωB97M-V": {"on_each_member's_sign": {"agree": 4, "disagree": 0}, "on_each_pair's_order": {"agree": 5, "disagree": 0, "too_close_to_tell": 1}, "mean_difference": -3.9, "mean_absolute_difference_as_percent_of_the_mean_size": 3.4, "mean_absolute_difference_in_changes_between_members_as_percent_of_their_mean_size": 32.2}, "LC-ωPBE-D3(BJ) against ωB97M-V": {"on_each_member's_sign": {"agree": 4, "disagree": 0}, "on_each_pair's_order": {"agree": 5, "disagree": 0, "too_close_to_tell": 1}, "mean_difference": 11.0, "mean_absolute_difference_as_percent_of_the_mean_size": 8.5, "mean_absolute_difference_in_changes_between_members_as_percent_of_their_mean_size": 12.2}, "ωB97M-V in C-PCM against ωB97M-V": {"on_each_member's_sign": {"agree": 4, "disagree": 0}, "on_each_pair's_order": {"agree": 5, "disagree": 0, "too_close_to_tell": 1}, "mean_difference": 1.23, "mean_absolute_difference_as_percent_of_the_mean_size": 2.2, "mean_absolute_difference_in_changes_between_members_as_percent_of_their_mean_size": 31.0}}}]}